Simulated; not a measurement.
{"property": "local vibrational modes of a defect", "host": "fluorite CaF₂", "formula": "CaF2", "defect": "O on a site of F paired with O on a site of F", "symbol": "O_F–O_F", "charge": "0", "space_group_of_the_host": "Fm-3m", "series": ["Local modes of O on a site of F paired with another defect, in fluorite CaF₂", "Local modes of O_F–O_F in fluorite CaF₂, by charge", "Local modes of O_F–O_F(0) across hosts"], "method": "Every value is calculated by DFT, and not measured, in the plane-wave PAW program VASP 6.6.1, and is in the meta-GGA r²SCAN unless it's under another method's name. The cell has 72 sites, on the lattice of r²SCAN in our DFT code, with one mean-value k-point, a cutoff of 500 eV and the PAW files Ca_sv_GW, F_GW_new and O_GW_new. Each run began with a rough one in PBEsol. The form and spin that it starts from were the lowest at this charge in HSE06, in a search of many sites, shapes and spins in our DFT code, on an earlier build, in which this charge is stable for some Fermi levels. That leaves out states whose carrier spreads into the host's bands. Such a search misses a lower form in about 4% of cases. r²SCAN relaxed that start, and moved each light atom (O#2 and O#1) by ±0.02 Å along three axes. The other force constants began as the perfect supercell's in r²SCAN, with guessed springs for new bonds. Those that a local mode needs were then calculated, by further moves along it, until at least 95% of it lay along calculated moves. That analysis is by our own code. To compare methods, the screened hybrid HSE06 and the GGAs PBEsol and RPBE were each set to relax the defect in that cell, and to move it there along the highest of those modes, up to three (only the highest of a degenerate set), allowing for a small change in their shape. All keep that one lattice. Each method's own would change its values. There is no dispersion term, spin–orbit coupling, temperature or zero-point expansion of the lattice.", "lab_check": "For modes of heavier atoms, r²SCAN passed a check against 45 measured lines in semiconductors, with none in an oxide. It found no mode for one. Its harmonic values of the rest were 2.0% off on average and 9% at worst, and its changes between defects in one host were 8% off, with the right sign in 269 of the 270 that were over 3%. HSE06 was about 2% off, and PBEsol and RPBE 3 to 4% too low. Over both H and heavier atoms, 45 isotope shifts were 4.6% off. Most of the measured lines were read in abstracts, reviews and tables, and no mode in a gap of the host's bands was among them.", "known_error": "In 95 defects in oxides, nitrides and other crystals with wide gaps, a cell of about twice this size changed local modes by 0.5% on average and 2.6% at most, but for one that relaxed otherwise. A 2×2×2 k-mesh changed those of about 120 defects by 0.2% on average and 3% at most. Harder PAW files at 950 eV changed 115 defects' modes by 0.5% on average and 7% at most. Moving every atom changed three defects' by at most 0.2%. A mode near a band's edge can count as local in one cell and not in another, and one can be missed if it's weakly localised, above all in a gap, or if it lies mostly on a displaced neighbour. Under 1,000 cm⁻¹ HSE06's values, which come from its forces, are now and then rough. ", "definitions": "A local mode here lies outside the perfect crystal's phonon bands (over 1% above their top, or in a gap and 2.5% clear of them), and has at least 30% of its kinetic energy on the light atoms and their neighbours. The defect's other atoms may have modes of their own, which are given apart, and only where they were calculated and lie over 2% above the bands. The point group is that of the atoms within about 3 Å of the defect, to 0.05 Å. Modes that it makes degenerate are given as one, at their mean, since the cell's shape and its k-points can split them, and can lower the point group too. Wavenumbers are harmonic unless they're called anharmonic, and are for each element's commonest isotope. Whether a mode shows in infrared absorption or Raman scattering isn't calculated. A light atom's force constants and own wavenumbers are with every other atom held, along its three principal axes, and aren't lines of a spectrum. Its quartiles are those of the wavenumbers among which its kinetic energy along that axis is shared once all atoms move. Inside the host's bands these are rough, since they rest mostly on the perfect crystal's force constants, and are no sharp lines. A small v is a vacancy.", "structure_in_r²SCAN": {"shape": "One O lies 0.60 Å from a 4-fold site of F, with 1 O at 1.53 Å, 4 Ca at 2.24 to 2.70 Å and 4 F at 2.84 to 2.85 Å. One O lies 0.59 Å from a 4-fold site of F, with 1 O at 1.53 Å, 4 Ca at 2.25 to 2.69 Å and 4 F at 2.83 to 2.85 Å. Those two atoms are 1.53 Å apart.", "point_group": "D2h", "atoms_Å": {"O#1": "0.000 0.000 0.000", "O#2": "-0.004 -1.531 -0.008", "Ca#3": "-1.498 -0.762 1.487", "Ca#4": "1.493 -0.760 -1.496", "Ca#5": "-1.367 -3.356 -1.370", "Ca#6": "1.363 1.837 1.362", "Ca#7": "1.375 -3.384 1.362", "Ca#8": "-1.382 1.865 -1.373"}, "largest_force_left_eV/Å": 0.006}, "electrons_in_r²SCAN": {"net_spin_μB": 0, "least_gap_within_one_spin_at_the_k_point_eV": 3.93, "energies_of_other_net_spins_above_it_unrelaxed_eV": {"2 μB": 2.82}}, "top_of_the_host's_phonon_bands_in_r²SCAN": "440 cm⁻¹, from the force constants of a perfect cell of 120 sites. Those lack the long-range field of the longest longitudinal optical waves, which may lie higher, or in a gap. Without that field a gap among the optical bands can also close, and a mode in it then isn't listed.", "local_modes": [{"r²SCAN_wavenumber_cm⁻¹": 803, "degeneracy": 1, "lies": "83% above the host's phonon bands", "motion": "It mainly stretches O#1–O#2.", "shares_of_its_kinetic_energy": {"O#2": 0.5, "O#1": 0.5}, "moves_for_a_longest_of_1": {"O#1": "0.01 1.00 0.01", "O#2": "-0.01 -1.00 -0.01"}, "changes_of_bonds_with_those_moves": {"O#1–O#2": 2.0, "O#2–Ca#4": 0.36, "O#2–Ca#3": 0.36, "O#2–Ca#5": -0.7, "O#2–Ca#7": -0.69, "O#1–Ca#3": 0.35, "O#1–Ca#4": 0.35, "O#1–Ca#6": -0.7, "O#1–Ca#8": -0.69}, "direction_of_O#2's_move": "1° from a ⟨100⟩ direction", "isotopes_in_r²SCAN": [{"change": "¹⁸O in place of ¹⁶O at O#2 and O#1", "wavenumber_cm⁻¹": 757, "shift_cm⁻¹": -46.0}], "by_method_cm⁻¹": {"r²SCAN": 803, "HSE06": 872, "PBEsol": 818, "RPBE": 782}, "methods'_range_as_%_of_their_mean": 11.0}, {"r²SCAN_wavenumber_cm⁻¹": 509, "degeneracy": 1, "lies": "16% above the host's phonon bands", "shares_of_its_kinetic_energy": {"O#1": 0.36, "O#2": 0.32, "Ca#3": 0.1, "Ca#4": 0.1}, "moves_for_a_longest_of_1": {"O#1": "-0.71 0.00 0.71", "O#2": "-0.66 0.00 0.66", "Ca#3": "0.23 -0.01 -0.23", "Ca#4": "0.23 -0.01 -0.23", "Ca#5": "0.04 0.00 -0.03"}, "changes_of_bonds_with_those_moves": {"O#2–Ca#4": 1.18, "O#2–Ca#3": -1.19, "O#1–Ca#3": -1.24, "O#1–Ca#4": 1.25}, "direction_of_O#1's_move": "0° from a ⟨110⟩ direction", "isotopes_in_r²SCAN": [{"change": "¹⁸O in place of ¹⁶O at O#2 and O#1", "wavenumber_cm⁻¹": 490, "shift_cm⁻¹": -19.1}], "by_method_cm⁻¹": {"r²SCAN": 509, "HSE06": 513, "PBEsol": 498, "RPBE": 507}, "methods'_range_as_%_of_their_mean": 3.0}, {"r²SCAN_wavenumber_cm⁻¹": 451, "degeneracy": 1, "lies": "3% above the host's phonon bands, but so near them that the longest longitudinal optical waves, which the cell lacks, may reach it", "shares_of_its_kinetic_energy": {"O#2": 0.46, "O#1": 0.42, "Ca#3": 0.02, "Ca#4": 0.02}, "moves_for_a_longest_of_1": {"O#1": "0.68 0.00 -0.67", "O#2": "-0.71 0.00 0.71", "Ca#3": "-0.01 -0.14 0.02", "Ca#4": "0.02 0.14 -0.02"}, "changes_of_bonds_with_those_moves": {"O#2–Ca#4": 1.01, "O#2–Ca#3": -0.97, "O#1–Ca#3": 0.96, "O#1–Ca#4": -0.92}, "direction_of_O#2's_move": "0° from a ⟨110⟩ direction", "isotopes_in_r²SCAN": [{"change": "¹⁸O in place of ¹⁶O at O#2 and O#1", "no_value": "It then mixes with other modes, or no longer counts as local."}], "by_method_cm⁻¹": {"r²SCAN": 451, "HSE06": 456, "PBEsol": 437, "RPBE": 446}, "methods'_range_as_%_of_their_mean": 4.2}], "light_atoms_in_r²SCAN": [{"atom": "O#2", "neighbours_Å": {"O#1": 1.531, "Ca#4": 2.247, "Ca#3": 2.249, "Ca#5": 2.654, "Ca#7": 2.685}, "principal_axes": [{"axis": "0.01 1.00 0.01", "force_constant_eV/Å²": 19.7, "own_wavenumber_cm⁻¹": 578, "quartiles_cm⁻¹": [70, 800, 800]}, {"axis": "0.71 0.00 -0.71", "force_constant_eV/Å²": 11.3, "own_wavenumber_cm⁻¹": 439, "quartiles_cm⁻¹": [450, 450, 510]}, {"axis": "-0.71 0.01 -0.71", "force_constant_eV/Å²": 3.03, "own_wavenumber_cm⁻¹": 227, "quartiles_cm⁻¹": [140, 200, 280]}]}, {"atom": "O#1", "neighbours_Å": {"O#2": 1.531, "Ca#3": 2.244, "Ca#4": 2.246, "Ca#6": 2.662, "Ca#8": 2.696}, "principal_axes": [{"axis": "0.01 1.00 0.01", "force_constant_eV/Å²": 19.6, "own_wavenumber_cm⁻¹": 577, "quartiles_cm⁻¹": [70, 420, 800]}, {"axis": "0.71 0.00 -0.71", "force_constant_eV/Å²": 11.5, "own_wavenumber_cm⁻¹": 442, "quartiles_cm⁻¹": [450, 450, 510]}, {"axis": "-0.71 0.01 -0.71", "force_constant_eV/Å²": 2.98, "own_wavenumber_cm⁻¹": 225, "quartiles_cm⁻¹": [140, 200, 280]}]}], "bonds_by_method_Å": {"O#1–O#2": {"r²SCAN": 1.531, "HSE06": 1.498, "PBEsol": 1.515, "RPBE": 1.54}}, "host_crystal": {"primitive_cell_Å": ["2.7193 -2.7193 0.0000", "-2.7193 0.0000 -2.7193", "2.7193 2.7193 0.0000"], "supercell_matrices": {"72 sites": [[-2, -3, 0], [-2, -3, -3], [2, -1, 1]]}}, "run_times": ["r²SCAN relaxation, force constants and local modes, in VASP, in the small cell (72 atoms): 2,972 s on 16 vCPUs (AMD EPYC).", "HSE06 relaxation and displacements, in VASP, in the small cell (72 atoms): 3,392 s on 32 vCPUs (AMD EPYC).", "PBEsol relaxation and displacements, in VASP, in the small cell (72 atoms): 412 s on 16 vCPUs (AMD EPYC).", "RPBE relaxation and displacements, in VASP, in the small cell (72 atoms): 504 s on 16 vCPUs (AMD EPYC).", "r²SCAN single point at another spin, in VASP, in the small cell (72 atoms): 211 s on 16 vCPUs (AMD EPYC)."]}